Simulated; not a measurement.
{"subject": "Diffusion of the Al interstitial along the coincidence interface of Al3Sc(111) with two sheets of graphene", "series": ["Interstitials diffusing along the coincidence interface of Al3Sc(111) with two sheets of graphene, in which the moving element changes", "Diffusion of the Al interstitial along interfaces of Al3Sc (L12), in which the liner or cap changes"], "method": "Plane-wave PAW r²SCAN+rVV10, at a cutoff of 390 eV, with no spin–orbit coupling, zero-point energy, tunnelling or entropy. The periodic cell has 136 sites and one defect, 10.0 Å from its images. Its size is fixed, as are the atoms at its second interface, 15.6 Å away through the Al3Sc and 7.0 Å on the other side. The sheets were kept from sliding as a whole. The perfect crystal's cell has 108 sites, and meshes that are about as dense. A learned potential proposed the defect's forms and the hops between them, some of several atoms at once, from 4.5 Å into the Al3Sc, where heights are negative, to 1.0 Å beyond the interface. An optimiser of ours then relaxed on r²SCAN+rVV10's forces the forms that might be lowest, and the forms and saddles of the lowest routes, aiming at 0.03 eV/Å, on 4 k-points and with a Gaussian smearing of 0.25 eV. Those runs had no spin. Each relaxed hop was traced from end to end, in steps that move no atom by more than about 1 Å, so a short one may have no points but its ends and its top. No frequencies were calculated. Each energy is a single point on 28 k-points, with a search for lower electronic states, extrapolated from a smearing of 0.15 eV. There the program solves a few k-points and interpolates to the rest, and the search's trials take a coarser mesh. The other methods are such single points on r²SCAN+rVV10's deciding structures, on 28 k-points, scaled to their own volume of Al3Sc: rev-vdW-DF2 (390 eV, lengths × 1.0035) and RPBE+D4 (390 eV, lengths × 0.9961). Lengths, charges and moments are r²SCAN+rVV10's. A route is a chain of hops that carries the defect on without end, at least partly along the named direction, and its migration barrier is its highest point over that defect's lowest form. Forms with Al on the other element's site, beside an extra atom of that, were sought too, and a barrier counts from one if it's lowest. Hops to them weren't sought systematically, though any that turned up count, and that atom wasn't followed away. The clean interface has the crystal's composition, and a strongly bound defect may mean that a real one doesn't. Each migration barrier counts from the lowest state in its own cell, so where the interface binds the mover it can have a higher one than the crystal and still carry more.", "known_errors": "In random cases without a gap, a second search, twice as hard and on another potential, changed the easiest direction's value by 0.03 eV on average (2% of the mean value), and by over 0.1 eV in 4 of 32, and the other direction's by 0.02 eV on average (1% of the mean value), and by over 0.1 eV in 3 of 32. In tests, mostly of metals' grain boundaries, a new search in a cell of about twice the area changed the easiest direction's value by 0.15 eV on average (8% of the mean value), and by over 0.1 eV in 7 of 12, and the other direction's by 0.13 eV on average (6% of the mean value), and by over 0.1 eV in 3 of 11. One ordered boundary or interface at 0 K isn't a real one, which is more disordered and has many routes.", "lab_check": "This sort missed its lab check, of activation energies along wires' interfaces. Differences between liners or caps were off by 0.39 eV, or 128% of their measured size. Real liners and caps are often amorphous, and ours are crystals.", "clean_interface": {"method": "r²SCAN+rVV10", "surface_cells_of_wire_and_partner": [3, 16], "angle_between_their_shortest_lattice_vectors_deg": 30.0, "wire_strain_percent": 0, "partner_principal_strains_percent": [1.8, 1.8], "wire_thickness_A": 15.6, "partner_thickness_A": 7.0, "wire_atoms_in_a_full_layer": 12, "wire_atoms_added_at_the_interface": 0, "wires_outer_layers": [{"atoms": 12, "spacing_from_the_partners_first_layer_A": 3.65}], "pairs_across_the_interface": {"Al-C": {"shortest_A": 3.61}, "Sc-C": {"shortest_A": 3.73}}, "work_of_separation_J_m2": 0.34, "work_of_parting_one_layer_within_the_wire_J_m2": 2.62, "found_by": "learned potentials' searches over translations and the number of the wire's formula units, with the lowest forms relaxed in r²SCAN+rVV10. The orientation and termination were chosen, and the interface was kept sharp."}, "doubts": ["Some of these results are doubtful; see the notes after them."], "in_the_perfect_crystal": [{"defect": "the Al interstitial", "searched": {"PET-MAD": {"starts": 114, "forms": 3, "paths": 88}, "r²SCAN+rVV10": {"forms": 3, "paths": 1, "further_tops_looked_at": 4}}, "forms": [{"form": "A", "atoms_between_sites": ["Al"], "Al_atom_farthest_off_a_site": {"neighbours_A": {"Al": [2.51, 2.52, 2.52, 2.52, 2.52, 2.53]}, "next_atom_beyond_those_A": 3.44, "Voronoi_volume_A3": 15.4, "from_the_nearest_Al_site_A": 2.01}, "host_atoms_well_off_their_sites": 1, "over_the_lowest_form_eV": {"r²SCAN+rVV10": 0.0}}, {"form": "B", "atoms_between_sites": ["Al", "Al"], "Al_atom_farthest_off_a_site": {"neighbours_A": {"Al": [2.41, 2.52, 2.52, 2.52, 2.52, 2.87], "Sc": [3.01, 3.01, 3.01, 3.01]}, "next_atom_beyond_those_A": 4.09, "Voronoi_volume_A3": 14.8, "from_the_nearest_Al_site_A": 1.22}, "host_atoms_well_off_their_sites": 2, "over_the_lowest_form_eV": {"r²SCAN+rVV10": 0.07}}, {"form": "C", "atoms_between_sites": ["Al", "Al"], "Al_atom_farthest_off_a_site": {"neighbours_A": {"Al": [2.29, 2.44, 2.44, 2.93, 2.97, 2.97, 2.99, 2.99], "Sc": [2.52, 2.53]}, "next_atom_beyond_those_A": 4.01, "Voronoi_volume_A3": 14.2, "from_the_nearest_Al_site_A": 1.14}, "host_atoms_well_off_their_sites": 2, "over_the_lowest_form_eV": {"r²SCAN+rVV10": 3.07}}], "main_hops": [{"hop": 1, "between_forms": ["B", "A"], "atoms_that_move_A": [["Al", 0.82]], "Al_at_the_top": {"neighbours_A": {"Al": [2.41, 2.52, 2.52, 2.52, 2.52, 2.87], "Sc": [3.01, 3.01, 3.01, 3.01]}, "next_atom_beyond_those_A": 4.09, "Voronoi_volume_A3": 14.8}, "top": "Its higher end, as no barrier was found between the two.", "top_over_its_two_ends_eV": {"r²SCAN+rVV10": [0.0, 0.07]}, "top_over_the_lowest_form_eV": {"r²SCAN+rVV10": 0.07}}], "lowest_route_in_any_direction": {"hops_in_a_repeat": 2, "repeat_A": 4.08, "highest_hop": 1, "migration_barrier_eV": {"r²SCAN+rVV10": 0.07, "rev-vdW-DF2": 0.05, "RPBE+D4": 0.05}}}], "at_the_interface": [{"defect": "the Al interstitial", "searched": {"PET-MAD": {"starts": 223, "forms": 14, "paths": 75}, "r²SCAN+rVV10": {"forms": 5, "paths": 3}}, "forms": [{"form": "A", "atoms_between_sites": ["Al"], "Al_atom_farthest_off_a_site": {"height_A": -0.6, "neighbours_A": {"Al": [2.48, 2.51, 2.51], "C": [2.59, 2.61]}, "next_atom_beyond_those_A": 3.03, "Voronoi_volume_A3": 19.1, "from_the_nearest_Al_site_A": 2.02}, "host_atoms_well_off_their_sites": 1, "over_the_lowest_form_eV": {"r²SCAN+rVV10": 0.0}}, {"form": "B", "atoms_between_sites": ["Al"], "Al_atom_farthest_off_a_site": {"height_A": -0.36, "neighbours_A": {"C": [2.34, 2.36], "Al": [2.48, 2.53, 2.53]}, "next_atom_beyond_those_A": 2.85, "Voronoi_volume_A3": 17.9, "from_the_nearest_Al_site_A": 2.08}, "host_atoms_well_off_their_sites": 1, "over_the_lowest_form_eV": {"r²SCAN+rVV10": 0.33}}, {"form": "C", "atoms_between_sites": ["Al", "Al", "Al", "Al"], "Al_atom_farthest_off_a_site": {"height_A": -2.26, "neighbours_A": {"Al": [2.56, 2.57, 2.57, 2.76, 2.76, 2.77], "Sc": [3.13, 3.15, 3.16]}, "next_atom_beyond_those_A": 3.87, "Voronoi_volume_A3": 18.0, "from_the_nearest_Al_site_A": 1.66}, "host_atoms_well_off_their_sites": 4, "over_the_lowest_form_eV": {"r²SCAN+rVV10": 0.4}}, {"form": "D", "atoms_between_sites": ["Al", "Sc"], "Al_atom_farthest_off_a_site": {"height_A": -0.54, "neighbours_A": {"Al": [2.47, 2.51, 2.51], "C": [2.49, 2.51]}, "next_atom_beyond_those_A": 2.98, "Voronoi_volume_A3": 18.0, "from_the_nearest_Al_site_A": 1.95}, "host_atoms_well_off_their_sites": 2, "over_the_lowest_form_eV": {"r²SCAN+rVV10": 0.54}}, {"form": "E", "atoms_between_sites": ["Al", "Sc"], "Al_atom_farthest_off_a_site": {"height_A": -0.37, "neighbours_A": {"C": [2.31, 2.34], "Al": [2.46, 2.54, 2.55]}, "next_atom_beyond_those_A": 2.83, "Voronoi_volume_A3": 17.2, "from_the_nearest_Al_site_A": 2.03}, "host_atoms_well_off_their_sites": 2, "over_the_lowest_form_eV": {"r²SCAN+rVV10": 0.86}}], "main_hops": [{"hop": 1, "between_forms": ["A", "C"], "atoms_that_move_A": [["Al", 1.2], ["Al", 1.07], ["Al", 0.88], ["Al", 0.84]], "Al_at_the_top": {"height_A": -2.18, "neighbours_A": {"Al": [2.53, 2.55, 2.55, 2.71, 2.72, 2.99], "Sc": [2.98, 2.98]}, "next_atom_beyond_those_A": 3.53, "Voronoi_volume_A3": 17.9}, "top_over_its_two_ends_eV": {"r²SCAN+rVV10": [0.43, 0.03]}, "top_over_the_lowest_form_eV": {"r²SCAN+rVV10": 0.43}}, {"hop": 2, "between_forms": ["A", "C"], "atoms_that_move_A": [["Al", 1.3], ["Al", 1.2], ["Al", 0.9], ["Al", 0.88]], "Al_at_the_top": {"height_A": -2.2, "neighbours_A": {"Al": [2.53, 2.55, 2.56, 2.7, 2.72, 2.98], "Sc": [2.96, 2.97]}, "next_atom_beyond_those_A": 3.51, "Voronoi_volume_A3": 17.8}, "top_over_its_two_ends_eV": {"r²SCAN+rVV10": [0.44, 0.03]}, "top_over_the_lowest_form_eV": {"r²SCAN+rVV10": 0.44}}, {"hop": 3, "between_forms": ["A", "C"], "atoms_that_move_A": [["Al", 1.33], ["Al", 1.22], ["Al", 0.92], ["Al", 0.86]], "Al_at_the_top": {"height_A": -2.2, "neighbours_A": {"Al": [2.53, 2.55, 2.55, 2.71, 2.71, 2.97], "Sc": [2.97, 2.97]}, "next_atom_beyond_those_A": 3.51, "Voronoi_volume_A3": 17.8}, "top_over_its_two_ends_eV": {"r²SCAN+rVV10": [0.44, 0.04]}, "top_over_the_lowest_form_eV": {"r²SCAN+rVV10": 0.44}}], "lowest_route_along_[10-1]": {"hops_in_a_repeat": 4, "repeat_A": {"[10-1]": 8.66, "[-12-1]": 5.0}, "highest_hop": 3, "migration_barrier_eV": {"r²SCAN+rVV10": 0.44, "rev-vdW-DF2": 0.35, "RPBE+D4": 0.42}}, "lowest_route_along_[-12-1]": {"hops_in_a_repeat": 4, "repeat_A": {"[10-1]": 8.66, "[-12-1]": 5.0}, "highest_hop": 3, "migration_barrier_eV": {"r²SCAN+rVV10": 0.44, "rev-vdW-DF2": 0.35, "RPBE+D4": 0.42}}}], "result": {"in the perfect crystal": {"migration_barrier_eV": {"r²SCAN+rVV10": 0.07, "rev-vdW-DF2": 0.05, "RPBE+D4": 0.05}}, "along [10-1]": {"migration_barrier_eV": {"r²SCAN+rVV10": 0.44, "rev-vdW-DF2": 0.35, "RPBE+D4": 0.42}}, "along [-12-1]": {"migration_barrier_eV": {"r²SCAN+rVV10": 0.44, "rev-vdW-DF2": 0.35, "RPBE+D4": 0.42}}, "segregation_energy_eV_negative_if_bound": {"r²SCAN+rVV10": -2.72, "rev-vdW-DF2": -2.56, "RPBE+D4": -2.71}, "easiest_top_over_the_lowest_state_in_the_perfect_crystal_eV": {"r²SCAN+rVV10": -2.28, "rev-vdW-DF2": -2.21, "RPBE+D4": -2.3}, "easiest_direction_less_the_perfect_crystal_eV": {"r²SCAN+rVV10": 0.37, "rev-vdW-DF2": 0.3, "RPBE+D4": 0.37}, "agreement": "The methods agree on the sign. In r²SCAN+rVV10, rev-vdW-DF2 and RPBE+D4 the migration barrier is higher along the interface. They span 0.07 eV, or 19% of the largest.", "with_the_segregation_energy_counted": {"about": "That difference plus the segregation energy is the change in the activation energy of the flux that this defect carries, while it's dilute and in equilibrium with the perfect crystal. A strongly bound one soon fills its sites, and then gains less. Another defect may carry more.", "easiest_direction_less_the_perfect_crystal_eV": {"r²SCAN+rVV10": -2.35, "rev-vdW-DF2": -2.26, "RPBE+D4": -2.34}, "agreement": "The methods agree on the sign. In r²SCAN+rVV10, rev-vdW-DF2 and RPBE+D4 that flux has a lower activation energy along the interface. They span 0.09 eV, or 4% of the largest."}, "log10_rates": {"about": "The common logarithm of (kT/h) exp(−E/kT), per second, with that migration barrier as E. The prefactor is assumed, and entropies and correlation are left out, so it may be off by a few powers of ten. It's for a defect that is already there.", "at_100_C": {"easiest direction": {"r²SCAN+rVV10": 6.9, "rev-vdW-DF2": 8.2, "RPBE+D4": 7.2, "spread": 1.3}, "perfect crystal": {"r²SCAN+rVV10": 11.9, "rev-vdW-DF2": 12.2, "RPBE+D4": 12.2, "spread": 0.3}}, "at_400_C": {"easiest direction": {"r²SCAN+rVV10": 9.9, "rev-vdW-DF2": 10.5, "RPBE+D4": 10.0, "spread": 0.6}, "perfect crystal": {"r²SCAN+rVV10": 12.6, "rev-vdW-DF2": 12.8, "RPBE+D4": 12.8, "spread": 0.2}}}}, "structures": {"of": "the Al interstitial, at the interface, relaxed in r²SCAN+rVV10", "cell_A": [[8.6554, 4.9972, 0.0], [-8.6554, 4.9972, 0.0], [0.0, 0.0, 22.6063]], "interface_at_z_A": 11.3, "symbols": "Sc Sc Sc C C C C C C C C C C C C C C C C C C C C C C C C C C C C C C C C Al Al Al Al Al Al Al Al Al Sc Sc Sc Sc Sc Sc Sc Sc Sc Sc Sc Sc Sc Sc Sc C C C C C C C C C C C C C C C C C C C C C C C C C C C C C C C C Al Al Al Al Al Al Al Al Al Al Al Al Al Al Al Al Al Al Al Al Al Al Al Al Al Al Al Al Al Al Al Al Al Al Al Al Al Al Al Al Al Al Al Al Al Al", "lowest_form_A": [[7.92, 4.58, 20.22], [5.04, -0.42, 20.22], [2.15, 4.58, 20.22], [6.48, 3.74, 16.47], [5.76, 2.49, 16.47], [4.32, 4.99, 16.45], [3.6, 3.74, 16.47], [4.32, 2.49, 16.47], [3.6, 1.25, 16.48], [2.15, 6.24, 16.47], [1.43, 4.99, 16.48], [2.15, 3.74, 16.48], [1.43, 2.49, 16.48], [2.15, 1.24, 16.47], [1.43, -0.0, 16.48], [8.65, 2.49, 16.48], [7.92, 1.24, 16.48], [8.64, -0.0, 16.48], [7.92, -1.25, 16.47], [8.65, -2.5, 16.47], [7.92, -3.75, 16.47], [8.65, 4.99, 16.48], [7.92, 3.74, 16.48], [6.48, 1.25, 16.48], [5.76, -0.01, 16.48], [6.48, -1.26, 16.47], [5.76, -2.5, 16.45], [6.48, 6.24, 16.45], [5.76, 4.99, 16.45], [4.32, -0.01, 16.48], [3.6, -1.26, 16.47], [4.32, 7.49, 16.45], [3.6, 6.24, 16.45], [2.15, 8.74, 16.47], [1.43, 7.49, 16.47], [0.74, 2.06, 20.08], [2.15, -0.39, 20.08], [6.46, -2.94, 20.09], [6.51, 2.06, 20.08], [7.93, -0.39, 20.08], [3.57, 2.06, 20.08], [3.62, 7.06, 20.09], [5.04, 4.61, 20.09], [0.69, 7.06, 20.08], [2.15, 7.9, 22.56], [7.92, -2.09, 22.57], [5.04, 2.9, 22.56], [5.04, 6.23, 2.29], [2.14, 1.24, 2.29], [7.92, 1.23, 2.29], [7.92, 4.55, 4.66], [5.02, -0.43, 4.66], [2.15, 4.57, 4.66], [2.14, 7.89, 6.92], [7.91, -2.11, 7.06], [5.03, 2.89, 6.92], [5.12, 6.28, 9.39], [2.04, 1.28, 9.39], [7.91, 1.12, 9.4], [6.48, 3.78, 13.18], [5.04, 3.78, 13.17], [4.32, 5.03, 13.17], [2.88, 5.03, 13.18], [4.32, 2.53, 13.17], [2.88, 2.53, 13.17], [2.16, 6.28, 13.18], [0.72, 6.28, 13.2], [2.16, 3.78, 13.19], [0.72, 3.78, 13.21], [2.16, 1.28, 13.16], [0.72, 1.27, 13.18], [8.65, 2.53, 13.19], [7.21, 2.53, 13.19], [8.65, 0.03, 13.22], [7.2, 0.04, 13.21], [8.65, -2.47, 13.18], [7.2, -2.47, 13.17], [8.65, 5.03, 13.18], [7.2, 5.03, 13.18], [6.48, 1.28, 13.2], [5.04, 1.28, 13.18], [6.48, -1.21, 13.21], [5.04, -1.22, 13.18], [6.48, 6.27, 13.17], [5.04, 6.28, 13.16], [4.32, 0.03, 13.18], [2.88, 0.03, 13.17], [4.32, 7.53, 13.17], [2.88, 7.53, 13.17], [2.16, 8.78, 13.18], [0.72, 8.78, 13.18], [3.57, 0.42, 22.51], [5.04, -2.12, 22.51], [0.73, 0.42, 22.51], [0.69, 5.42, 22.51], [2.15, 2.88, 22.51], [6.5, 0.42, 22.51], [6.46, 5.42, 22.51], [7.92, 2.88, 22.51], [3.61, 5.42, 22.51], [6.48, -1.26, 2.3], [7.92, -3.76, 2.3], [3.59, -1.26, 2.29], [3.58, 3.74, 2.29], [5.03, 1.23, 2.28], [0.7, 3.73, 2.3], [0.7, 8.73, 2.28], [2.15, 6.23, 2.28], [6.48, 3.74, 2.29], [0.69, 2.07, 4.66], [2.14, -0.43, 4.63], [6.49, -2.92, 4.66], [6.48, 2.06, 4.63], [7.92, -0.46, 4.66], [3.58, 2.07, 4.63], [3.59, 7.06, 4.63], [5.03, 4.57, 4.64], [0.7, 7.06, 4.63], [3.59, 0.39, 7.07], [5.01, -2.09, 7.01], [0.7, 0.37, 7.01], [0.72, 5.4, 7.02], [2.17, 2.91, 7.02], [6.45, 0.41, 7.02], [6.47, 5.37, 7.01], [7.91, 2.9, 7.07], [3.58, 5.39, 7.07], [6.11, -1.07, 9.33], [7.91, -4.21, 9.31], [3.48, -1.24, 9.48], [3.68, 3.76, 9.48], [4.94, 1.3, 9.5], [1.05, 3.93, 9.34], [0.72, 8.61, 9.49], [2.23, 6.29, 9.5], [6.44, 3.61, 9.49], [7.91, -2.16, 10.7]], "top_of_the_easiest_route_A": [[7.92, 4.58, 20.22], [5.04, -0.42, 20.22], [2.15, 4.58, 20.22], [6.48, 3.74, 16.47], [5.76, 2.49, 16.47], [4.32, 4.99, 16.45], [3.6, 3.74, 16.47], [4.32, 2.49, 16.47], [3.6, 1.25, 16.48], [2.15, 6.24, 16.47], [1.43, 4.99, 16.48], [2.15, 3.74, 16.48], [1.43, 2.49, 16.48], [2.15, 1.24, 16.47], [1.43, -0.0, 16.48], [8.65, 2.49, 16.48], [7.92, 1.24, 16.48], [8.64, -0.0, 16.48], [7.92, -1.25, 16.47], [8.65, -2.5, 16.47], [7.92, -3.75, 16.47], [8.65, 4.99, 16.48], [7.92, 3.74, 16.48], [6.48, 1.25, 16.48], [5.76, -0.01, 16.48], [6.48, -1.26, 16.47], [5.76, -2.5, 16.45], [6.48, 6.24, 16.45], [5.76, 4.99, 16.45], [4.32, -0.01, 16.48], [3.6, -1.26, 16.47], [4.32, 7.49, 16.45], [3.6, 6.24, 16.45], [2.15, 8.74, 16.47], [1.43, 7.49, 16.47], [0.74, 2.06, 20.08], [2.15, -0.39, 20.08], [6.46, -2.94, 20.09], [6.51, 2.06, 20.08], [7.93, -0.39, 20.08], [3.57, 2.06, 20.08], [3.62, 7.06, 20.09], [5.04, 4.61, 20.09], [0.69, 7.06, 20.08], [2.16, 7.9, 22.56], [7.93, -2.09, 22.57], [5.05, 2.91, 22.56], [5.05, 6.24, 2.29], [2.16, 1.24, 2.28], [7.93, 1.24, 2.28], [7.93, 4.56, 4.65], [5.05, -0.43, 4.66], [2.17, 4.57, 4.61], [2.17, 7.89, 6.96], [7.98, -2.08, 7.05], [5.05, 2.9, 6.96], [4.95, 6.16, 9.35], [2.11, 1.39, 9.34], [8.06, 1.09, 9.35], [6.48, 3.75, 13.2], [5.04, 3.75, 13.2], [4.32, 5.0, 13.2], [2.88, 5.0, 13.21], [4.32, 2.5, 13.2], [2.88, 2.5, 13.2], [2.15, 6.25, 13.21], [0.71, 6.25, 13.22], [2.16, 3.75, 13.21], [0.72, 3.76, 13.22], [2.15, 1.25, 13.19], [0.71, 1.25, 13.2], [8.65, 2.5, 13.22], [7.2, 2.5, 13.21], [8.64, 0.01, 13.23], [7.2, 0.01, 13.22], [8.64, -2.49, 13.2], [7.2, -2.49, 13.21], [8.65, 5.0, 13.2], [7.2, 5.0, 13.19], [6.48, 1.25, 13.22], [5.04, 1.25, 13.2], [6.48, -1.24, 13.22], [5.04, -1.24, 13.2], [6.48, 6.25, 13.19], [5.04, 6.25, 13.18], [4.32, 0.01, 13.2], [2.88, 0.0, 13.19], [4.32, 7.5, 13.19], [2.88, 7.5, 13.2], [2.15, 8.75, 13.2], [0.71, 8.75, 13.2], [3.58, 0.42, 22.51], [5.05, -2.12, 22.51], [0.74, 0.42, 22.51], [0.69, 5.42, 22.5], [2.16, 2.88, 22.51], [6.51, 0.42, 22.51], [6.47, 5.42, 22.51], [7.93, 2.88, 22.51], [3.63, 5.42, 22.5], [6.49, -1.26, 2.29], [7.93, -3.76, 2.29], [3.61, -1.26, 2.29], [3.61, 3.74, 2.27], [5.05, 1.23, 2.28], [0.72, 3.73, 2.28], [0.71, 8.74, 2.28], [2.16, 6.24, 2.27], [6.49, 3.74, 2.28], [0.7, 2.07, 4.63], [2.16, -0.43, 4.65], [6.51, -2.92, 4.66], [6.5, 2.06, 4.64], [7.93, -0.45, 4.64], [3.63, 2.07, 4.61], [3.61, 7.07, 4.63], [5.06, 4.57, 4.63], [0.73, 7.08, 4.62], [3.62, 0.4, 7.05], [5.04, -2.1, 7.04], [0.7, 0.38, 7.04], [0.69, 5.44, 6.89], [2.19, 2.84, 6.88], [6.48, 0.38, 7.04], [6.49, 5.38, 7.04], [7.94, 2.9, 7.05], [3.59, 5.38, 6.98], [6.29, -1.23, 9.42], [7.88, -3.99, 9.4], [3.62, -1.17, 9.44], [4.06, 3.49, 9.91], [5.08, 1.15, 9.45], [1.79, 4.34, 9.1], [0.68, 8.77, 9.45], [2.19, 6.72, 9.93], [6.6, 3.67, 9.45], [8.58, -1.76, 10.39]]}, "notes_on_the_results": {"doubts": ["For the Al interstitial, at the interface: in RPBE+D4, the program warns that its dispersion energy at its lowest form may not compare with other structures'."]}, "run_times": ["r²SCAN+rVV10 stresses of the perfect crystal, for its lattice, in the DFT code (4 atoms): 7 s on 16 vCPUs (AMD EPYC).", "search for forms and paths on the learned potential PET-MAD (137 atoms): 1,392 s on 16 vCPUs (AMD EPYC).", "r²SCAN+rVV10 relaxations of forms, paths and saddles in the DFT code, 11 runs (109 to 137 atoms): 91 to 724 s each on 8 vCPUs (AMD EPYC, Intel Xeon).", "search for forms and paths on the learned potential PET-MAD, 5 runs (109 to 137 atoms): 2 to 612 s each on 8 vCPUs (AMD EPYC, Intel Xeon).", "r²SCAN+rVV10 single point, with a search for lower electronic states, in the DFT code, 9 runs (136 to 137 atoms): 172 to 590 s each on 16 vCPUs (AMD EPYC, Intel Xeon).", "rev-vdW-DF2 stresses of the perfect crystal, for its lattice, in the DFT code (4 atoms): 7 s on 16 vCPUs (AMD EPYC).", "rev-vdW-DF2 single point, with a search for lower electronic states, in the DFT code, 3 runs (137 atoms): 18 s each on one H100.", "RPBE+D4 stresses of the perfect crystal, for its lattice, in the DFT code (4 atoms): 8 s on 16 vCPUs (AMD EPYC).", "RPBE+D4 single point, with a search for lower electronic states, in the DFT code, 3 runs (137 atoms): 26 to 29 s each on one H100.", "rev-vdW-DF2 single point, with a search for lower electronic states, in the DFT code (136 atoms): 17 s on one H200.", "RPBE+D4 single point, with a search for lower electronic states, in the DFT code (136 atoms): 14 s on one H200.", "r²SCAN+rVV10 single point, with a search for lower electronic states, in the DFT code, 4 runs (108 to 109 atoms): 185 to 297 s each on 8 vCPUs (AMD EPYC).", "rev-vdW-DF2 single point, with a search for lower electronic states, in the DFT code, 3 runs (108 to 109 atoms): 97 to 153 s each on 8 vCPUs (AMD EPYC).", "RPBE+D4 single point, with a search for lower electronic states, in the DFT code, 3 runs (108 to 109 atoms): 90 to 122 s each on 8 vCPUs (AMD EPYC)."]}